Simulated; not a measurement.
{"series": "Pairs of Na on a site of Zn with a defect on a site of O in wurtzite ZnO, at the charge -1", "what_changes": "the partner", "about": "These values are gathered from the members' own records, and the series may have further members that aren't given here. A pair of members is compared in the methods that have both. The methods disagree on it if two put it in opposite orders, each by more than any stated margin, and it's otherwise too close to tell if one is within that margin. Signs are counted likewise. A percentage is null where the mean size is within the margin. Agreement between methods doesn't show that they're right.", "quantities": [{"quantity": "the relaxation volume with the Fermi level tied to the valence band's edge, in Å³", "methods_and_checks": ["Plane-wave PAW DFT, from supercells' stresses, with each method on its own lattice. Against measurements, and as a share of their mean size, HSE06 missed the volumes of 12 dopants in Si, Ge, GaAs and diamond by 20% on average, the pressure shifts of 16 levels in Si, Ge, GaAs and InP by 19%, and the traceless dipoles of 6 defects in Si and diamond by 26%, with every clear sign right. Most of those levels' shifts are largely the band's own. No other host was checked, and so no oxide or nitride."], "members": [{"member": "N on a site of O", "HSE06": 6.7, "DD-r²SCAN": 6.3, "r²SCAN": 5.7}, {"member": "S on a site of O", "note": "In the search this pair lay above its separated parts at every Fermi level, so it isn't bound, and would last only while they can't move.", "HSE06": 15.6, "DD-r²SCAN": 14.9, "r²SCAN": 14.4}, {"member": "a vacancy of O", "HSE06": -2.9, "DD-r²SCAN": -3.6, "r²SCAN": -4.9}], "agreement": {"margin": 0.7, "all methods": {"on_each_member's_sign": {"agree": 3, "disagree": 0}, "on_each_pair's_order": {"agree": 3, "disagree": 0}}, "DD-r²SCAN against HSE06": {"on_each_member's_sign": {"agree": 3, "disagree": 0}, "on_each_pair's_order": {"agree": 3, "disagree": 0}, "mean_difference": -0.6, "mean_absolute_difference_as_percent_of_the_mean_size": 7.1, "mean_absolute_difference_in_changes_between_members_as_percent_of_their_mean_size": 1.6}, "r²SCAN against HSE06": {"on_each_member's_sign": {"agree": 3, "disagree": 0}, "on_each_pair's_order": {"agree": 3, "disagree": 0}, "mean_difference": -1.4, "mean_absolute_difference_as_percent_of_the_mean_size": 16.7, "mean_absolute_difference_in_changes_between_members_as_percent_of_their_mean_size": 5.4}}}]}